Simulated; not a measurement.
{"material": "Ibam Ba₂ZnBi₂(110) on P-3m1 SrMg₂As₂(10-11)", "family": "junctions of semiconductors and insulators", "design": {"substrate": "SrMg2As2", "film": "Ba2ZnBi2", "fit": 1}, "method": "One abrupt interface between two stoichiometric slabs in vacuum, at 0 K, with the film strained to the substrate. Indices are on the axes of each space group's standard setting. Each crystal was relaxed beforehand in r²SCAN+rVV10 in VASP. The learned potential PET-MAD ranked its faces and endings, and with D3 chose the arrangement, and but for magnetic metals and some other magnets set the film's thinning and inner displacements and each slab's far face, which DFT holds as they are. r²SCAN+rVV10 in our DFT code (PAW, 480 eV, dipole correction) relaxed up to 6 Å on each side of the interface, and the same atoms of each slab alone, for up to three pairs of endings. The values are those of the pair with the highest work of separation less the cost of its two cuts, which is the potential's less what the bare slabs gain in DFT. Band edges are those of the unstrained bulk crystals in HSE06, plus any spin–orbit shift from r²SCAN in VASP, lined up by the atoms' potentials in each slab's middle, and followed to the interface along any field there.", "check_against_measurements": {"summary": "The valence offsets were compared with published measurements on 103 pairs, whatever face was measured, and the conduction offsets on 40, many of them derived from measured gaps. They were 0.91 and 0.93 eV off (root mean square). Half of the valence offsets were within 0.38 eV, but 19 missed by over 1 eV, and the worst by 3.9 eV. Sorted afterwards, those with a face that is said to be made neutral by a partly filled plane, or with a warning of a field, did no better than predicting no change, and those with a gap of over 6 eV were about 1.2 eV off. The work and the dipole are unchecked. About a fifth of the library was added after this comparison: most of its magnets, ordered alloys and semimetals, every crystal of over 24 atoms, and those with Pr, Nd or a noble gas.", "properties": {"valence offset": {"bar": "missed, with a mean error in a change of 0.92 eV, against a bar of 0.35 and 1.76 for predicting no change", "least_change_taken_as_resolved": "0.95 eV"}, "conduction offset": {"bar": "missed, with a mean error in a change of 0.70 eV, against a bar of 0.35 and 1.42 for predicting no change", "least_change_taken_as_resolved": "0.95 eV"}}}, "known_limit": "Our DFT code often warns that a k-mesh, which is shifted off Γ, lacks the crystal's symmetry. For 107 bulk crystals with that warning, the HSE06 gaps were within 0.1 eV of VASP's. Its effect on the slabs is untested.", "warnings": ["Spin–orbit coupling may close or invert Ba₂ZnBi₂'s gap, which these edges don't allow for, so they may be out by a few tenths of an eV.", "Nothing tests how far the two crystals would react in time, or whether this interface could be grown. Other faces, endings or oxygen contents can give very different values."], "caution": "Some of these results are doubtful; see the notes after them.", "substrate": {"formula": "SrMg2As2", "space_group": "P-3m1", "lattice_lengths_A": [4.402, 4.402, 7.389], "face": "(10-11)", "cells_in_the_ending": 1, "outer_planes_before_relaxing": "Mg, SrAs at 0.9 Å, As at 1.2 Å, Mg at 2.0 Å", "on_the_relaxed_bare_face": "each element's outermost atom lies at a depth of 0.0 Å for Mg, 0.4 Å for As and 0.7 Å for Sr", "hse06_gap_eV": 1.86, "r2scan_rvv10_gap_without_spin_orbit_coupling_eV": 1.7, "spin_orbit_coupling_included": true, "bare_ionisation_energy_eV": 4.02, "bare_electron_affinity_eV": 2.16}, "film": {"formula": "Ba2ZnBi2", "space_group": "Ibam", "lattice_lengths_A": [7.304, 14.387, 7.094], "face": "(110)", "cells_in_the_ending": 1, "outer_planes_before_relaxing": "Ba, Bi at 0.7 Å, Ba at 1.8 Å, Bi at 2.2 Å", "on_the_relaxed_bare_face": "each element's outermost atom lies at a depth of 0.0 Å for Ba, 0.5 Å for Bi and 2.7 Å for Zn", "note": "The lattice lengths are the unstrained crystal's, and the bare levels the strained film's.", "hse06_gap_eV": 0.03, "r2scan_rvv10_gap_without_spin_orbit_coupling_eV": 0.37, "spin_orbit_coupling_included": true, "bare_ionisation_energy_eV": 2.09, "bare_electron_affinity_eV": 2.06}, "fit": "2 cells of Ba₂ZnBi₂(110) on 3 of SrMg₂As₂(10-11), with [1-11] along [2-1-1-3], in 109.8 Å² and 170 atoms; the film is strained by −0.7% and −3.5% in the plane and +1.7% along its normal", "values": {"valence_offset_eV": 1.5, "conduction_offset_eV": -0.33, "work_of_separation_J_per_m2": 0.56, "shortest_distance_across_A": 2.82, "interface_dipole_eV": -0.43, "alignment": "straddling (type I), with the lower conduction edge in Ba₂ZnBi₂ and the higher valence edge in Ba₂ZnBi₂"}, "standard_errors": {}, "definitions": {"valence_offset_eV": "The film's valence edge less the substrate's.", "conduction_offset_eV": "The film's conduction edge less the substrate's.", "work_of_separation_J_per_m2": "The energy to part the interface into two relaxed slabs, with the film still strained.", "shortest_distance_across_A": "The shortest distance between an atom of the substrate and one of the film.", "interface_dipole_eV": "How far joining raises the film's levels against the substrate's, from where a common vacuum level puts them."}, "search": ["the learned potential PET-MAD, with D3's dispersion, relaxed 32 placings, and has a work of separation of 0.60 J/m² for this one", "SrMg₂As₂ ends, before relaxing and in one cell of its face, in Mg, SrAs at 0.9 Å, As at 1.2 Å, Mg at 2.0 Å", "Ba₂ZnBi₂ ends, before relaxing and in one cell of its face, in Ba, Bi at 0.7 Å, Ba at 1.8 Å, Bi at 2.2 Å"], "other_endings": [], "bonding": "shortest distance across 2.82 Å (Bi–Mg, the film's atom first); contacts within 1.17 times their covalent radii and 0.7 Å of both atoms' shortest: Bi–Mg 1.8 per nm² at 2.82–3.13 Å, Ba–As 3.6 per nm² at 3.23–3.70 Å, Bi–Sr 0.9 per nm² at 3.50 Å, Ba–Mg 1.8 per nm² at 3.60–3.95 Å, Ba–Sr 1.8 per nm² at 3.80–3.84 Å", "structure": {"cell_A": [[2.201, 8.314, 0.0], [-13.206, 0.0, 0.0], [0.0, 0.0, 60.48]], "symbols": "Mg As Sr As Mg Mg As Sr As Mg Mg As Sr As Mg Mg As Sr As Mg Mg As Sr As Mg Mg As Sr As Mg Mg As Sr As Mg Mg As Sr As Mg Mg As Sr As Mg Mg As Sr As Mg Mg As Sr As Mg Mg As Sr As Mg Mg As Sr As Mg Mg As Sr As Mg Mg As Sr As Mg Mg As Sr As Mg Mg As Sr As Mg Mg As Sr As Mg Ba Bi Ba Bi Zn Zn Bi Ba Bi Ba Ba Bi Ba Bi Zn Zn Bi Ba Bi Ba Ba Bi Ba Bi Zn Zn Bi Ba Bi Ba Ba Bi Ba Bi Zn Zn Bi Ba Bi Ba Ba Bi Ba Bi Zn Zn Bi Ba Bi Ba Ba Bi Ba Bi Zn Zn Bi Ba Bi Ba Ba Bi Ba Bi Zn Zn Bi Ba Bi Ba Ba Bi Ba Bi Zn Zn Bi Ba Bi Ba", "substrate_atoms": 90, "positions_from_the_learned_potential_A": [[-6.6, 4.29, 7.52], [-8.8, 5.59, 7.93], [-6.6, 7.93, 8.2], [-6.6, 1.86, 8.43], [-8.8, 3.1, 9.27], [-8.8, 6.01, 10.58], [-6.6, 7.33, 11.33], [-6.6, 1.33, 11.6], [-8.8, 3.62, 11.87], [-6.6, 4.93, 12.59], [-6.6, 7.78, 13.98], [-6.6, 0.76, 14.74], [-8.8, 3.07, 14.98], [-6.6, 5.38, 15.22], [-8.8, 6.68, 15.98], [-6.6, 1.21, 17.37], [-8.8, 2.51, 18.12], [-6.6, 4.82, 18.36], [-8.8, 7.12, 18.61], [-8.8, 0.11, 19.36], [-8.8, 2.96, 20.75], [-6.59, 4.27, 21.45], [-8.81, 6.54, 21.72], [-8.83, 0.57, 22.07], [-6.59, 1.85, 22.65], [-6.43, 4.78, 24.03], [-8.77, 5.91, 24.75], [-6.56, 8.18, 25.32], [-6.65, 2.3, 25.23], [-8.87, 3.28, 24.51], [-2.2, 4.29, 7.52], [-4.4, 5.59, 7.93], [-2.2, 7.93, 8.2], [-2.2, 1.86, 8.43], [-4.4, 3.1, 9.27], [-4.4, 6.01, 10.58], [-2.2, 7.33, 11.33], [-2.2, 1.33, 11.6], [-4.4, 3.62, 11.87], [-2.2, 4.93, 12.59], [-2.2, 7.78, 13.98], [-2.2, 0.76, 14.74], [-4.4, 3.07, 14.98], [-2.2, 5.38, 15.22], [-4.4, 6.68, 15.98], [-2.2, 1.21, 17.37], [-4.4, 2.51, 18.12], [-2.2, 4.82, 18.36], [-4.4, 7.12, 18.61], [-4.4, 0.11, 19.36], [-4.4, 2.96, 20.75], [-2.19, 4.27, 21.51], [-4.39, 6.56, 21.73], [-4.39, 0.54, 21.96], [-2.17, 1.85, 22.71], [-2.15, 4.72, 24.16], [-4.35, 5.98, 25.04], [-4.52, 0.01, 24.92], [-2.15, 2.25, 25.29], [-4.37, 3.5, 26.0], [-11.01, 4.29, 7.52], [-0.0, 5.59, 7.93], [-11.01, 7.93, 8.2], [-11.01, 1.86, 8.43], [-0.0, 3.1, 9.27], [-0.0, 6.01, 10.58], [-11.01, 7.33, 11.33], [-11.01, 1.33, 11.6], [-0.0, 3.62, 11.87], [-11.0, 4.93, 12.59], [-11.0, 7.78, 13.98], [-11.0, 0.76, 14.74], [-0.0, 3.07, 14.98], [-11.0, 5.38, 15.22], [0.0, 6.68, 15.98], [-11.0, 1.21, 17.37], [0.0, 2.51, 18.12], [-11.0, 4.82, 18.36], [-0.0, 7.12, 18.61], [0.0, 0.11, 19.36], [-0.0, 2.96, 20.75], [-11.02, 4.23, 21.63], [-0.01, 6.56, 21.75], [-0.01, 0.52, 22.0], [-11.09, 1.81, 22.8], [-11.27, 4.79, 24.3], [-0.13, 6.07, 25.24], [-10.87, 8.22, 25.14], [-11.02, 2.3, 25.54], [-0.1, 3.6, 26.48], [-10.71, 6.84, 52.96], [-2.4, 0.68, 52.46], [-2.3, 6.25, 51.36], [0.81, 4.63, 51.04], [-9.72, 5.22, 50.29], [0.66, 7.35, 50.3], [-4.33, 3.83, 49.68], [-1.21, 2.21, 49.29], [-1.13, 7.76, 48.19], [-11.59, 5.68, 47.49], [-3.16, 5.27, 46.54], [-0.41, 3.21, 45.83], [-2.51, 0.46, 44.78], [-10.4, 7.14, 44.36], [-2.24, 3.64, 43.7], [-4.99, 5.71, 43.72], [-2.32, 6.37, 43.06], [0.79, 4.73, 42.64], [-1.31, 1.99, 41.59], [-4.06, 4.08, 40.87], [-1.13, 7.83, 39.92], [-11.58, 5.76, 39.2], [-0.48, 3.02, 38.15], [-2.87, 5.54, 37.74], [-0.21, 6.2, 37.08], [-10.67, 4.11, 37.1], [-2.5, 0.61, 36.44], [-10.39, 7.29, 36.01], [0.72, 4.55, 34.97], [-2.03, 6.63, 34.25], [-1.3, 2.07, 33.3], [-4.04, 4.22, 32.53], [-11.66, 5.51, 31.44], [-0.85, 8.07, 31.24], [-0.27, 0.41, 30.47], [-8.59, 6.71, 30.42], [-0.46, 3.17, 29.55], [-2.96, 5.65, 29.08], [-10.51, 7.01, 28.42], [-2.34, 0.54, 27.99], [-5.21, 2.69, 52.96], [-7.91, 4.84, 52.46], [-10.0, 2.1, 51.36], [-6.89, 0.47, 51.04], [-4.22, 1.06, 50.29], [-7.05, 3.19, 50.3], [-9.83, 7.98, 49.68], [-6.71, 6.37, 49.29], [-8.84, 3.6, 48.19], [-6.09, 1.52, 47.49], [-10.87, 1.12, 46.54], [-5.91, 7.36, 45.83], [-8.01, 4.62, 44.78], [-4.9, 2.98, 44.36], [-7.74, 7.8, 43.7], [-12.7, 1.56, 43.72], [-10.03, 2.22, 43.06], [-6.92, 0.58, 42.64], [-6.81, 6.15, 41.59], [-9.56, 8.23, 40.87], [-8.84, 3.67, 39.92], [-6.08, 1.61, 39.2], [-5.98, 7.18, 38.15], [-10.57, 1.38, 37.74], [-7.91, 2.04, 37.08], [-2.96, 8.27, 37.1], [-8.0, 4.77, 36.44], [-4.89, 3.13, 36.01], [-6.98, 0.39, 34.97], [-9.74, 2.47, 34.25], [-6.81, 6.23, 33.3], [-11.72, 0.04, 32.55], [-6.23, 1.31, 31.5], [-8.58, 3.91, 31.12], [-5.92, 4.63, 30.45], [-3.09, 2.55, 30.52], [-6.02, 7.29, 29.45], [-10.61, 1.53, 29.04], [-5.04, 2.67, 28.61], [-7.84, 4.73, 27.68]], "relaxed_positions_A": [[-6.6, 4.29, 7.52], [-8.8, 5.59, 7.93], [-6.6, 7.93, 8.2], [-6.6, 1.86, 8.43], [-8.8, 3.1, 9.27], [-8.8, 6.01, 10.58], [-6.6, 7.33, 11.33], [-6.6, 1.33, 11.6], [-8.8, 3.62, 11.87], [-6.6, 4.93, 12.59], [-6.6, 7.78, 13.98], [-6.6, 0.76, 14.74], [-8.8, 3.07, 14.98], [-6.6, 5.38, 15.22], [-8.8, 6.68, 15.98], [-6.6, 1.21, 17.37], [-8.8, 2.51, 18.12], [-6.6, 4.82, 18.36], [-8.8, 7.12, 18.61], [-8.8, 0.11, 19.36], [-8.8, 2.96, 20.75], [-6.59, 4.27, 21.43], [-8.81, 6.55, 21.74], [-8.83, 0.57, 22.04], [-6.6, 1.84, 22.66], [-6.44, 4.77, 24.03], [-8.77, 5.91, 24.76], [-6.55, 8.18, 25.38], [-6.63, 2.3, 25.24], [-8.86, 3.29, 24.61], [-2.2, 4.29, 7.52], [-4.4, 5.59, 7.93], [-2.2, 7.93, 8.2], [-2.2, 1.86, 8.43], [-4.4, 3.1, 9.27], [-4.4, 6.01, 10.58], [-2.2, 7.33, 11.33], [-2.2, 1.33, 11.6], [-4.4, 3.62, 11.87], [-2.2, 4.93, 12.59], [-2.2, 7.78, 13.98], [-2.2, 0.76, 14.74], [-4.4, 3.07, 14.98], [-2.2, 5.38, 15.22], [-4.4, 6.68, 15.98], [-2.2, 1.21, 17.37], [-4.4, 2.51, 18.12], [-2.2, 4.82, 18.36], [-4.4, 7.12, 18.61], [-4.4, 0.11, 19.36], [-4.4, 2.96, 20.75], [-2.19, 4.27, 21.5], [-4.39, 6.56, 21.76], [-4.39, 0.55, 21.95], [-2.17, 1.86, 22.72], [-2.15, 4.71, 24.17], [-4.35, 5.99, 25.0], [-4.51, 0.02, 24.96], [-2.14, 2.26, 25.29], [-4.36, 3.53, 26.01], [-11.01, 4.29, 7.52], [-0.0, 5.59, 7.93], [-11.01, 7.93, 8.2], [-11.01, 1.86, 8.43], [-0.0, 3.1, 9.27], [-0.0, 6.01, 10.58], [-11.01, 7.33, 11.33], [-11.01, 1.33, 11.6], [-0.0, 3.62, 11.87], [-11.0, 4.93, 12.59], [-11.0, 7.78, 13.98], [-11.0, 0.76, 14.74], [0.0, 3.07, 14.98], [-11.0, 5.38, 15.22], [0.0, 6.68, 15.98], [-11.0, 1.21, 17.37], [0.0, 2.51, 18.12], [-11.0, 4.82, 18.36], [0.0, 7.12, 18.61], [0.0, 0.11, 19.36], [0.0, 2.96, 20.75], [-11.03, 4.24, 21.6], [-0.01, 6.55, 21.79], [-0.01, 0.52, 21.98], [-11.08, 1.83, 22.81], [-11.26, 4.78, 24.31], [-0.12, 6.08, 25.2], [-10.87, 8.22, 25.16], [-11.03, 2.3, 25.53], [-0.1, 3.61, 26.5], [-10.71, 6.84, 52.96], [-2.4, 0.68, 52.46], [-2.29, 6.25, 51.36], [0.82, 4.63, 51.04], [-9.71, 5.22, 50.29], [0.66, 7.35, 50.3], [-4.33, 3.83, 49.68], [-1.2, 2.22, 49.29], [-1.13, 7.76, 48.19], [-11.59, 5.68, 47.49], [-3.16, 5.28, 46.54], [-0.4, 3.21, 45.83], [-2.5, 0.46, 44.78], [-10.4, 7.14, 44.36], [-2.23, 3.65, 43.7], [-4.99, 5.72, 43.72], [-2.32, 6.37, 43.06], [0.79, 4.74, 42.64], [-1.3, 1.99, 41.59], [-4.06, 4.08, 40.87], [-1.13, 7.83, 39.92], [-11.58, 5.77, 39.2], [-0.47, 3.02, 38.15], [-2.87, 5.54, 37.74], [-0.2, 6.2, 37.08], [-10.66, 4.11, 37.1], [-2.49, 0.62, 36.44], [-10.38, 7.29, 36.01], [0.72, 4.55, 34.97], [-2.03, 6.63, 34.25], [-1.3, 2.07, 33.3], [-4.01, 4.24, 32.53], [-11.66, 5.53, 31.48], [-0.86, 8.07, 31.27], [-0.3, 0.41, 30.49], [-8.59, 6.7, 30.42], [-0.47, 3.18, 29.58], [-2.97, 5.64, 29.17], [-10.52, 7.01, 28.42], [-2.33, 0.56, 28.03], [-5.21, 2.69, 52.96], [-7.9, 4.84, 52.46], [-10.0, 2.1, 51.36], [-6.89, 0.47, 51.04], [-4.21, 1.06, 50.29], [-7.04, 3.19, 50.3], [-9.83, 7.98, 49.68], [-6.71, 6.37, 49.29], [-8.83, 3.61, 48.19], [-6.09, 1.52, 47.49], [-10.86, 1.12, 46.54], [-5.9, 7.37, 45.83], [-8.0, 4.62, 44.78], [-4.89, 2.98, 44.36], [-7.73, 7.8, 43.7], [-12.69, 1.56, 43.72], [-10.02, 2.22, 43.06], [-6.91, 0.58, 42.64], [-6.81, 6.15, 41.59], [-9.56, 8.23, 40.87], [-8.83, 3.68, 39.92], [-6.07, 1.61, 39.2], [-5.98, 7.18, 38.15], [-10.57, 1.38, 37.74], [-7.9, 2.04, 37.08], [-2.96, 8.27, 37.1], [-7.99, 4.77, 36.44], [-4.88, 3.13, 36.01], [-6.98, 0.39, 34.97], [-9.73, 2.48, 34.25], [-6.8, 6.23, 33.3], [-11.69, 0.06, 32.55], [-6.23, 1.34, 31.54], [-8.59, 3.91, 31.14], [-5.93, 4.62, 30.47], [-3.12, 2.52, 30.53], [-6.01, 7.31, 29.48], [-10.62, 1.53, 29.11], [-5.07, 2.68, 28.6], [-7.82, 4.77, 27.72]], "largest_force_eV_per_A": 0.066}, "notes_on_the_results": {"warnings": ["The joined cell has rearranged, moving an atom of Mg in SrMg₂As₂ by 1.6 Å, and another search could end elsewhere."]}, "run_times": ["structure search with the learned potential PET-MAD and D3 (170 atoms): 188 s on 16 vCPUs (Intel Xeon).", "r²SCAN+rVV10 potentials and edges of a bulk crystal in our DFT code, 2 runs (5 to 10 atoms): 5 to 13 s each on 16 vCPUs (AMD EPYC).", "HSE06 band edges of a bulk crystal in our DFT code, 2 runs (5 to 10 atoms): 12 to 21 s each on 16 vCPUs (AMD EPYC).", "r²SCAN+rVV10 relaxation of a slab in our DFT code, 3 runs (80 to 170 atoms): 95 to 482 s each on 16 vCPUs (Intel Xeon).", "r²SCAN+rVV10 single point of a slab in our DFT code, 3 runs (80 to 170 atoms): 119 to 572 s each on 16 vCPUs (Intel Xeon)."]}